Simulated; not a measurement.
{"formula": "RbNa(NH2)2", "space_group": "Pnma", "property": "band gap", "method": {"name": "HSE06, without phonons or spin–orbit coupling, but for the values that name the coupling", "program": "dft", "known_error": "In our tests on 150 semiconductors to which it gave 1 to 4 eV, HSE06 missed the measured gap by 0.3 eV on average, and was up to about 1 eV too narrow in ionic ones."}, "values": {"band_gap_eV": 3.55, "gap_type": "direct", "valence_top_at": "Γ", "conduction_bottom_at": "Γ", "least_direct_gap_eV": 3.55, "band_gap_with_spin_orbit_eV": 3.55}, "structure": {"cell": {"a": 7.521, "b": 3.98, "c": 12.694}, "sites": [["Rb", "4c", 0.1542, 0.25, 0.2292], ["Na", "4c", 0.3541, 0.25, 0.4998], ["N", "4c", 0.1081, 0.25, 0.6244], ["N", "4c", 0.1197, 0.25, 0.8929], ["H", "4c", 0.1056, 0.25, 0.8126], ["H", "4c", 0.2555, 0.25, 0.9008], ["H", "8d", 0.0467, 0.0519, 0.5874]], "relaxed_in": "r²SCAN+rVV10", "starting_structure": "a guess, made by putting other elements into another crystal's structure, and relaxing or resizing it with learned potentials"}, "ground_state": {"method": "r²SCAN+rVV10", "program": "dft", "energy_above_hull_meV_per_atom": 0, "band_gap_eV": 2.6, "magnetic_order": "none"}, "notes_on_the_results": {"notes": ["Spin–orbit coupling doesn't change the gap in r²SCAN on this structure, and so is taken not to change HSE06's."]}, "run_times": {"this_property": ["HSE06 single point with band energies (32 atoms, 30 k-points, bands at 7 k-points): 32 s on 16 vCPUs (Intel Xeon).", "r²SCAN single point (32 atoms, 24 k-points): 11 s on 4 vCPUs (Intel Xeon).", "r²SCAN single point (32 atoms, 120 k-points): 7 s on 16 vCPUs (AMD EPYC).", "r²SCAN single point with band energies (32 atoms, 24 k-points, bands at 70 k-points): 10 s on 16 vCPUs (Intel Xeon).", "r²SCAN single point with band energies, 3 runs (32 atoms, 24 k-points): from 14 s to 16 s (both of those: bands at 6 k-points) on 4 vCPUs (Intel Xeon), summing to 46 s.", "r²SCAN+SOC single point with band energies (32 atoms, 24 k-points, with a search for the band edges over many further k-points): 19 s on 16 vCPUs (Intel Xeon).", "Together these used 22 vCPU-minutes.", "Of these, the runs added for a study of the band edges with spin–orbit coupling (methods run: r²SCAN, r²SCAN+SOC) used 13 vCPU-minutes.", "A calculation may also rest on runs that weren't added for it."]}}